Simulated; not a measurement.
{"series": "O replaced by 2 Cl, on a rearranged form of bare monoclinic ZrO₂(001)", "what_changes": "the coverage", "about": "These values are gathered from the members' own records, and the series may have further members that aren't given here. A pair of members is compared in the methods that have both. The methods disagree on it if two put it in opposite orders, each by more than any stated margin, and it's otherwise too close to tell if one is within that margin. Signs are counted likewise. A percentage is null where the mean size is within the margin. Agreement between methods doesn't show that they're right.", "quantities": [{"quantity": "the mean energy of O(surface) + 2 HCl(g) → 2 Cl(surface) + H₂O(g), in eV", "methods_and_checks": ["r²SCAN+rVV10, on the lowest structures that a search on learned potentials and DFT's relaxations found. A mean or a change counts from the starting surface. RPBE, rev-vdW-DF2 and HSE06 are single points on the r²SCAN+rVV10 structures and lattice, and of those only rev-vdW-DF2 has dispersion. The cell keeps the untreated lattice, so a modified layer can be strained. Energies have no zero-point, thermal or spin–orbit terms, and none is a barrier. These values haven't been checked against measurements. The starting surface is a rearranged form, which a search with nothing added found below the surface as it was first made."], "members": [{"member": "0.9 per nm², or 1/4 for each (1×1) cell of the unreconstructed face", "note": "The added atoms lie on the surface, and break none of its back bonds.", "r²SCAN+rVV10": -3.02, "RPBE": -2.03, "rev-vdW-DF2": -2.7, "HSE06": -2.56}, {"member": "2.8 per nm², or 3/4 for each (1×1) cell of the unreconstructed face", "note": "Back bonds broken in the cell, besides those of the atoms that were exchanged: 4. Added atoms that lie beneath a neighbour: 0. Atoms other than H, N, O, S and halogens that lie over 1.2 Å from the starting places that they best match: 1 Zr (up to 1.7 Å). New bonds among the surface's own atoms: 3 Zr–O. These changes count from the rearranged start. Of the back bonds of the surface as it was first made it breaks fewer (2), so some may only undo that rearrangement.", "r²SCAN+rVV10": -1.97, "RPBE": -1.05, "rev-vdW-DF2": -1.71, "HSE06": -1.61}, {"member": "5.6 per nm², or 3/2 for each (1×1) cell of the unreconstructed face", "note": "Back bonds broken in the cell, besides those of the atoms that were exchanged: 5. Added atoms that lie beneath a neighbour: 4. Atoms other than H, N, O, S and halogens that lie over 1.2 Å from the starting places that they best match: 3 Zr (up to 3.9 Å; 2 lifted by over 1.5 Å, and at most 2.8). New bonds among the surface's own atoms: 4 Zr–O.", "r²SCAN+rVV10": -1.43, "RPBE": -0.69, "rev-vdW-DF2": -1.23, "HSE06": -1.15}], "agreement": {"margin": 0.03, "all methods": {"on_each_member's_sign": {"agree": 3, "disagree": 0}, "on_each_pair's_order": {"agree": 3, "disagree": 0}}, "RPBE against r²SCAN+rVV10": {"on_each_member's_sign": {"agree": 3, "disagree": 0}, "on_each_pair's_order": {"agree": 3, "disagree": 0}, "mean_difference": 0.883, "mean_absolute_difference_as_percent_of_the_mean_size": 41.3, "mean_absolute_difference_in_changes_between_members_as_percent_of_their_mean_size": 15.7}, "rev-vdW-DF2 against r²SCAN+rVV10": {"on_each_member's_sign": {"agree": 3, "disagree": 0}, "on_each_pair's_order": {"agree": 3, "disagree": 0}, "mean_difference": 0.26, "mean_absolute_difference_as_percent_of_the_mean_size": 12.1, "mean_absolute_difference_in_changes_between_members_as_percent_of_their_mean_size": 7.5}, "HSE06 against r²SCAN+rVV10": {"on_each_member's_sign": {"agree": 3, "disagree": 0}, "on_each_pair's_order": {"agree": 3, "disagree": 0}, "mean_difference": 0.367, "mean_absolute_difference_as_percent_of_the_mean_size": 17.1, "mean_absolute_difference_in_changes_between_members_as_percent_of_their_mean_size": 11.3}}}, {"quantity": "the rise of the vacuum level over the slab's inside, in eV", "methods_and_checks": [{"for": ["0.9 per nm², or 1/4 for each (1×1) cell of the unreconstructed face"], "about": "r²SCAN+rVV10, on the lowest structures that a search on learned potentials and DFT's relaxations found. A mean or a change counts from the starting surface. RPBE, rev-vdW-DF2 and HSE06 are single points on the r²SCAN+rVV10 structures and lattice, and of those only rev-vdW-DF2 has dispersion. The cell keeps the untreated lattice, so a modified layer can be strained. Energies have no zero-point, thermal or spin–orbit terms, and none is a barrier. These values haven't been checked against measurements. The starting surface is a rearranged form, which a search with nothing added found below the surface as it was first made."}, {"for": ["2.8 per nm², or 3/4 for each (1×1) cell of the unreconstructed face", "5.6 per nm², or 3/2 for each (1×1) cell of the unreconstructed face"], "about": "r²SCAN+rVV10, on the lowest structures that a search on learned potentials and DFT's relaxations found. A mean or a change counts from the starting surface. RPBE, rev-vdW-DF2 and HSE06 are single points on the r²SCAN+rVV10 structures and lattice, and of those only rev-vdW-DF2 has dispersion. The cell keeps the untreated lattice, so a modified layer can be strained. Energies have no zero-point, thermal or spin–orbit terms, and none is a barrier. These values haven't been checked against measurements. The starting surface is a rearranged form, which a search with nothing added found below the surface as it was first made. A rebuilt layer's shift of levels depends on the structure that its search ended in, which all the methods share. In 76 such layers a second search moved it by a mean 22% (0.24 eV) in r²SCAN+rVV10, and by up to 2 eV, with a change of sign. It moved 78 plain overlayers' shifts by a mean 4%, and seven of those by 0.05 to 0.5 eV."}], "members": [{"member": "0.9 per nm², or 1/4 for each (1×1) cell of the unreconstructed face", "r²SCAN+rVV10": 0.31, "RPBE": 0.32, "rev-vdW-DF2": 0.29, "HSE06": 0.31}, {"member": "2.8 per nm², or 3/4 for each (1×1) cell of the unreconstructed face", "r²SCAN+rVV10": 0.29, "RPBE": 0.35, "rev-vdW-DF2": 0.25, "HSE06": 0.25}, {"member": "5.6 per nm², or 3/2 for each (1×1) cell of the unreconstructed face", "r²SCAN+rVV10": 0.84, "RPBE": 0.89, "rev-vdW-DF2": 0.75, "HSE06": 0.83}], "agreement": {"margin": 0.03, "all methods": {"on_each_member's_sign": {"agree": 3, "disagree": 0}, "on_each_pair's_order": {"agree": 2, "disagree": 0, "too_close_to_tell": 1}}, "RPBE against r²SCAN+rVV10": {"on_each_member's_sign": {"agree": 3, "disagree": 0}, "on_each_pair's_order": {"agree": 2, "disagree": 0, "too_close_to_tell": 1}, "mean_difference": 0.04, "mean_absolute_difference_as_percent_of_the_mean_size": 8.3, "mean_absolute_difference_in_changes_between_members_as_percent_of_their_mean_size": 9.1}, "rev-vdW-DF2 against r²SCAN+rVV10": {"on_each_member's_sign": {"agree": 3, "disagree": 0}, "on_each_pair's_order": {"agree": 2, "disagree": 0, "too_close_to_tell": 1}, "mean_difference": -0.05, "mean_absolute_difference_as_percent_of_the_mean_size": 10.4, "mean_absolute_difference_in_changes_between_members_as_percent_of_their_mean_size": 12.7}, "HSE06 against r²SCAN+rVV10": {"on_each_member's_sign": {"agree": 3, "disagree": 0}, "on_each_pair's_order": {"agree": 2, "disagree": 0, "too_close_to_tell": 1}, "mean_difference": -0.0167, "mean_absolute_difference_as_percent_of_the_mean_size": 3.5, "mean_absolute_difference_in_changes_between_members_as_percent_of_their_mean_size": 7.3}}}, {"quantity": "the energy to take off ZrCl₄(g), in eV", "methods_and_checks": ["r²SCAN+rVV10. Each value is one local removal from the lowest structure that a search found, with ligands from within 5 Å. What stays behind was only relaxed, so a value is an upper bound, and can jump by several eV between members with the atom that was within reach and how well its hole heals. All the methods share those structures, so their agreement doesn't make such a jump a trend in etching. None has been checked against a measurement. RPBE, rev-vdW-DF2 and HSE06 are single points on the r²SCAN+rVV10 structures and lattice, and of those only rev-vdW-DF2 has dispersion. The cell keeps the untreated lattice, so a modified layer can be strained. Energies have no zero-point, thermal or spin–orbit terms, and none is a barrier."], "members": [{"member": "2.8 per nm², or 3/4 for each (1×1) cell of the unreconstructed face", "note": "Bonds cut: 3 Zr–O and 6 Zr–Cl. It had 2 of its 4 ligands, and took 2 from other atoms.", "r²SCAN+rVV10": 4.53, "RPBE": 1.7, "rev-vdW-DF2": 3.93, "HSE06": 3.23}, {"member": "5.6 per nm², or 3/2 for each (1×1) cell of the unreconstructed face", "note": "Bonds cut: 1 Zr–O and 6 Zr–Cl. It had 4 of its 4 ligands, but by the net change it left 1 of those behind, and took 1 from other atoms.", "r²SCAN+rVV10": 2.99, "RPBE": 0.63, "rev-vdW-DF2": 2.58, "HSE06": 1.98}], "agreement": {"margin": 0.03, "all methods": {"on_each_member's_sign": {"agree": 2, "disagree": 0}, "on_each_pair's_order": {"agree": 1, "disagree": 0}}, "RPBE against r²SCAN+rVV10": {"on_each_member's_sign": {"agree": 2, "disagree": 0}, "on_each_pair's_order": {"agree": 1, "disagree": 0}, "mean_difference": -2.6, "mean_absolute_difference_as_percent_of_the_mean_size": 69.0, "mean_absolute_difference_in_changes_between_members_as_percent_of_their_mean_size": 30.5}, "rev-vdW-DF2 against r²SCAN+rVV10": {"on_each_member's_sign": {"agree": 2, "disagree": 0}, "on_each_pair's_order": {"agree": 1, "disagree": 0}, "mean_difference": -0.505, "mean_absolute_difference_as_percent_of_the_mean_size": 13.4, "mean_absolute_difference_in_changes_between_members_as_percent_of_their_mean_size": 12.3}, "HSE06 against r²SCAN+rVV10": {"on_each_member's_sign": {"agree": 2, "disagree": 0}, "on_each_pair's_order": {"agree": 1, "disagree": 0}, "mean_difference": -1.16, "mean_absolute_difference_as_percent_of_the_mean_size": 30.7, "mean_absolute_difference_in_changes_between_members_as_percent_of_their_mean_size": 18.8}}}]}